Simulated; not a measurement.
{"film": "amorphous In–Ga–Zn oxide (In:Ga:Zn = 1:1:4)", "defect": "one H in an oxygen vacancy", "series": "Single H atoms in oxygen vacancies in amorphous In–Ga–Zn oxide (In:Ga:Zn = 1:1:4), from site to site", "method": "Plane-wave PAW DFT in our DFT code, at the one k-point (¼, ¼, ¼) and at the film's own fixed lattice. r²SCAN found the structures, with the middle of a smooth cutoff at 330 eV in the searches and then at 540 eV. HSE06, DD-PBE0 and HISS are single points at those structures, at 510 eV. DD-PBE0 has 1/ε∞ = 0.272 of exact exchange, by the film's calculated ε∞, and HISS is a double range-separated hybrid. An even number of electrons was relaxed without spin, and then tested for a lower magnetic state in r²SCAN, but in the hybrids only at saddles with a narrow gap. \"HSE06, relaxed\" is no single point, but has each structure converged again in HSE06. At each charge DFT relaxed starting structures about the site, and for a full shell that stayed there a learned potential proposed more. The lowest form at the site was taken, which needn't be the lowest in the cell. Where hops were searched, it then settled, step by step, into any lower minimum that it reaches with its electrons kept, either over less than 0.2 eV or, if that minimum is no hop away, by a way no higher than its lowest hop. Values are for the settled form unless they say otherwise. Only forms with the H on metal were searched, and a hydroxyl beside trapped electrons may lie lower. Further electrons count as the defect's if a metal within 4.2 Å of the H has a good share of them, so their trap may be a new bond beside it. Some starts at −1 moved metals or an O by 1 to 3 Å to make room for one, and how fast such a form arises is unknown. The learned potential followed up only the first round of those starts, and only where that gave a new or lower form. A hop moves an O or H by over 1.5 Å to another site, or changes what an H is bonded to. It keeps any trapped electrons at every minimum and saddle on its way, and in r²SCAN has a barrier back of at least 0.15 eV. Its barrier is r²SCAN's highest saddle over the start, with no zero-point energy or correction for images. Where it has several, those within 0.1 eV of that one were tested too, and some lower ones, as where its prefactor is large. Its rate adds the waiting time over any of them that lengthens the wait by a quarter or more in some method. An untested one may still be the slowest. A rate is along that one way, and counts no time in any minimum but the start. A hop's end may fall further. A single hop may be undone, so these aren't the activation energies of diffusion. Climbing-image nudged elastic bands (NEBs) ran towards the likeliest neighbouring minima. A saddle was sought at each hump, and any that converged was relaxed down both sides, until saddles, or NEBs with no hump, joined the two ends, or a few rounds had run. The lowest hops found are given, with each sort of end in turn. Rates are from harmonic transition-state theory with quantum modes and no thermal expansion, times Skodje and Truhlar's tunnelling factor for a parabolic barrier. A prefactor is one saddle's rate divided by exp(−barrier/kT), so it includes the zero-point energy, which the barrier leaves out. Every method's rate has r²SCAN's prefactor, in which any other mode within 15 cm⁻¹ of zero counts as 15. The modes are the whole cell's, at the lower cutoff. Structures and charges are r²SCAN's. In, Ga and Zn count as bonded to O within 2.65, 2.35 and 2.5 Å, and to H within 2.45, 2.2 and 2.25. A bond to O is broken or made if it passes that by 0.15 Å on both sides. Coordinates are in Å from the O, the vacant site, the H or the middle of two H.", "film's_making": "The film is modelled by 6 cubic, periodic and stoichiometric cells of 156 atoms, with no surface and no hydrogen of their own. A learned potential cooled each from a melt, at 10 K/ps from 1,900 to 700 K, at no pressure. 2 more of this film's cells were dropped for beginning to crystallise. r²SCAN relaxed the cells to zero pressure, though a cube keeps a shear stress of about 1 GPa, and aged them: it put a vacancy (neutral, and +2) or a proton at each O, or a hydride beside each metal atom, relaxed, undid that and relaxed again, and kept any form that was over 0.04 eV lower with no O–O or metal–metal bond. A wider search can still find lower ones. A sputtered or ALD film isn't made so, and its structure may differ.", "known_errors": "At 34 sites r²SCAN's search was repeated with twice the effort and another seed. Of their 50 lowest barriers, 37 stayed within 0.05 eV. The rest moved by a median of 24%, and three several-fold, mostly as the defect began in another form. At the full cutoff and with opposite finite differences, 12 hops' r²SCAN prefactors moved by 0.08 of a decade (root mean square; 20%), but the harmonic approximation itself wasn't tested. Converged again in cells eight times as large, in r²SCAN at the lower cutoff, 61 barriers moved by 0.10 eV (root mean square; 12% of their mean), and most where the defect rearranges the film widely. Nine more had saddles whose filled level lay over r²SCAN's conduction edge or within 0.3 eV of it, and at least four of those ionised. Even with their electrons kept at the defect, the nine fell by 25% on average (17% in HSE06 at those structures), and two by over 75%. At the same structures, 31 r²SCAN barriers differed in VASP by 0.05 eV (root mean square; 6%). Against the RPA at the same structures, 36 barriers of defects with H were on average 12% lower in r²SCAN, and 7 to 8% in HSE06 and DD-PBE0, while HISS's scattered by 12%. For 24 of bare vacancies, the root mean square difference was 5% in HSE06 and DD-PBE0, 10% in r²SCAN and 14% in HISS.", "lab_check": "We found no measured barrier or rate that is known to be this defect's, so these values are unchecked. Models of films' anneals and transistors' drift that were built on like calculations have missed their tests against measurements.", "cell": {"atoms": "In12 Ga12 Zn48 O84", "side_Å": 12.49, "film's_density_g/cm³": 5.7}, "site": "cell 1, site 131 (Zn4), an O that was chosen at random, apart from its cell's others", "charges": [{"charge": "+1", "start": {"vacant_O_site_in_the_perfect_film": {"its_metals_(and_how_many_O_each_has)": "Zn at 1.97 Å (4 O), Zn at 1.99 Å (4 O), Zn at 1.99 Å (4 O), Zn at 2.08 Å (4 O)", "Bader_charge_e": -1.28, "electron's_potential_energy_over_the_mean_at_O_eV": -0.18}, "hydrogen_is": "H on metal", "hydrogen": [{"nearest_O_Å": 2.954, "its_metals": "Zn at 1.74 Å (3 O), Zn at 1.77 Å (3 O), Zn at 2.15 Å (3 O)", "Bader_charge_e": -0.45}]}, "search": "49 relaxations at neighbouring places, 24 NEBs and 25 saddles", "hops": [{"hop": "from H on metal to a hydroxyl", "saddles_on_the_way": 1, "H_moves_Å": [1.42], "film's_change": {"furthest_move": "Zn by 1.02 Å", "move_over_0.5_Å": "1 Zn and 1 O", "bonds_broken": "1 Ga–O and 1 Zn–O", "bonds_made": "1 Zn–O"}, "saddle": {"its_unstable_mode_moves_most": "H", "hydrogen": [{"nearest_O_Å": 1.379, "next_O_Å": 2.8, "between_those_O_Å": 3.35, "nearest_O's_metals": "Zn at 1.94 Å (4 O), Zn at 1.98 Å (4 O), Zn at 2.00 Å (4 O)", "its_metals": "Zn at 1.86 Å (3 O), Zn at 1.99 Å (3 O)", "Bader_charge_e": 0.06}], "atoms_within_3.5_Å_of_the_moving_H_xyz": "H 0.00 0.00 0.00; O -0.17 1.12 -0.79; Zn -0.49 0.07 1.79; Zn 0.03 -1.95 0.41; Zn 1.61 1.32 -1.55; Zn -0.75 2.66 0.31; O -2.45 -0.06 1.37; Zn -1.78 1.01 -1.95; O -0.14 2.06 2.04; O -1.46 -2.51 -0.77; Zn 1.73 2.24 1.56; O -1.38 -0.59 -2.94; Zn -2.89 -1.68 0.38; O 2.64 -0.24 -2.19; O 2.74 2.10 -0.14", "imaginary_wavenumber_cm⁻¹": 1334}, "end": {"hydrogen_is": "a hydroxyl", "hydrogen": [{"nearest_O_Å": 0.996, "next_O_Å": 2.92, "between_those_O_Å": 3.42, "nearest_O's_metals": "Zn at 2.02 Å (4 O), Zn at 2.02 Å (4 O), Zn at 2.07 Å (4 O)", "Bader_charge_e": 0.52}], "trapped_electrons": {"of_the_highest_filled_level": "Zn with 3 O has 19% (and gains 0.49 e), Zn with 3 O has 16% (and gains 0.44 e)", "closest_of_those_metals": "Zn–Zn at 2.48 Å, against 2.85 in the perfect film"}}, "end_over_the_start_eV": {"r²SCAN": 1.19, "HSE06": 1.36, "DD-PBE0": 1.43, "HISS": 1.74, "HSE06, relaxed": 1.34}, "barrier_eV": {"r²SCAN": 1.65, "HSE06": 1.84, "DD-PBE0": 1.91, "HISS": 2.23, "HSE06, relaxed": 1.84}, "barrier's_range_across_methods": {"eV": 0.58, "percent_of_their_mean": 31}, "zero-point_change_eV": -0.12, "rates": {"100 °C": {"prefactor_THz": 11000.0, "log10_of_the_rate_per_second": {"r²SCAN": -6.3, "HSE06": -8.9, "DD-PBE0": -9.7, "HISS": -14.1, "HSE06, relaxed": -8.8}, "range_in_decades": 7.8, "H's_rate_over_D's": 3.7}, "250 °C": {"prefactor_THz": 2900.0, "log10_of_the_rate_per_second": {"r²SCAN": -0.4, "HSE06": -2.3, "DD-PBE0": -2.9, "HISS": -6.0, "HSE06, relaxed": -2.2}, "range_in_decades": 5.6, "H's_rate_over_D's": 2.1}, "400 °C": {"prefactor_THz": 1800.0, "log10_of_the_rate_per_second": {"r²SCAN": 2.9, "HSE06": 1.4, "DD-PBE0": 1.0, "HISS": -1.4, "HSE06, relaxed": 1.5}, "range_in_decades": 4.3, "H's_rate_over_D's": 1.8}}, "notes": ["Its prefactor is unusually large, as the modes are much softer at the saddle. The harmonic rate may be too high."]}, {"hop": "from H on metal to a hydroxyl", "saddles_on_the_way": 2, "H_moves_Å": [2.29], "film's_change": {"furthest_move": "Zn by 1.01 Å", "move_over_0.5_Å": "1 Zn and 1 O", "bonds_broken": "1 Ga–O and 2 Zn–O", "bonds_made": "1 Zn–O"}, "saddle": {"its_unstable_mode_moves_most": "H", "hydrogen": [{"nearest_O_Å": 1.465, "its_metals": "Zn at 1.65 Å (3 O), Zn at 1.84 Å (3 O)", "Bader_charge_e": -0.02}], "atoms_within_3.5_Å_of_the_moving_H_xyz": "H 0.00 0.00 0.00; O -1.34 0.37 0.46; Zn 0.97 0.60 1.19; Zn 1.00 -1.52 -0.28; Zn -1.97 -1.29 -0.40; O -0.44 -2.07 -1.50; O 0.94 2.52 1.31; O 0.58 -2.70 1.27; Zn -1.97 1.13 2.17; O 1.01 0.07 3.03; Zn -2.72 1.61 -0.60; O 0.87 2.35 -2.07; Zn -0.84 1.50 -2.76; Zn 0.41 3.24 -0.40; Zn 2.54 1.45 -1.92", "imaginary_wavenumber_cm⁻¹": 1191}, "end": {"hydrogen_is": "a hydroxyl", "hydrogen": [{"nearest_O_Å": 0.968, "next_O_Å": 2.55, "between_those_O_Å": 3.26, "nearest_O's_metals": "Zn at 1.99 Å (4 O), Zn at 2.00 Å (4 O), Zn at 2.23 Å (5 O)", "Bader_charge_e": 0.54}], "trapped_electrons": {"in_a_bond_whose_level_is_mixed_with_r²SCAN's_highest_valence_state,_or_lies_under_it": "Zn with 3 O (and gains 0.57 e), Zn with 3 O (and gains 0.29 e)", "closest_of_those_metals": "Zn–Zn at 2.67 Å, against 3.35 in the perfect film"}}, "end_over_the_start_eV": {"r²SCAN": 0.59, "HSE06": 0.5, "DD-PBE0": 0.51, "HISS": 0.6, "HSE06, relaxed": 0.5}, "barrier_eV": {"r²SCAN": 1.75, "HSE06": 1.81, "DD-PBE0": 1.83, "HISS": 1.93, "HSE06, relaxed": 1.82}, "barrier's_range_across_methods": {"eV": 0.19, "percent_of_their_mean": 10}, "zero-point_change_eV": -0.02, "rates": {"100 °C": {"prefactor_THz": 30.0, "log10_of_the_rate_per_second": {"r²SCAN": -10.1, "HSE06": -11.0, "DD-PBE0": -11.3, "HISS": -12.6, "HSE06, relaxed": -11.0}, "range_in_decades": 2.5, "H's_rate_over_D's": 2.6}, "250 °C": {"prefactor_THz": 17.0, "log10_of_the_rate_per_second": {"r²SCAN": -3.6, "HSE06": -4.2, "DD-PBE0": -4.4, "HISS": -5.4, "HSE06, relaxed": -4.3}, "range_in_decades": 1.8, "H's_rate_over_D's": 1.8}, "400 °C": {"prefactor_THz": 14.0, "log10_of_the_rate_per_second": {"r²SCAN": 0.1, "HSE06": -0.4, "DD-PBE0": -0.6, "HISS": -1.3, "HSE06, relaxed": -0.4}, "range_in_decades": 1.4, "H's_rate_over_D's": 1.6}}}, {"hop": "H moves among the metals", "saddles_on_the_way": 2, "H_moves_Å": [3.99], "film's_change": {"furthest_move": "O by 1.34 Å", "move_over_0.5_Å": "4 O, 2 Zn and 1 In", "bonds_broken": "1 In–O, 1 Ga–O and 4 Zn–O", "bonds_made": "1 In–O and 3 Zn–O"}, "saddle": {"its_unstable_mode_moves_most": "H", "hydrogen": [{"nearest_O_Å": 2.206, "its_metals": "Zn at 1.63 Å (4 O), In at 2.42 Å (4 O)", "Bader_charge_e": -0.42}], "atoms_within_3.5_Å_of_the_moving_H_xyz": "H 0.00 0.00 0.00; Zn 1.62 0.04 -0.16; O -1.35 -1.37 -1.07; In -0.75 -2.18 0.75; O 1.50 0.94 1.76; O 1.65 -1.22 -1.77; In 0.08 -0.22 -2.72; Ga 0.34 -0.01 2.83; O 1.88 1.98 -0.87; O -1.25 -0.96 2.41; Zn -2.96 -0.56 -0.61; Zn 1.36 2.70 0.85; O 1.16 -2.88 0.79", "imaginary_wavenumber_cm⁻¹": 283}, "end": {"hydrogen_is": "H on metal", "hydrogen": [{"nearest_O_Å": 2.329, "its_metals": "Zn at 1.65 Å (4 O), In at 1.86 Å (4 O)", "Bader_charge_e": -0.44}]}, "end_over_the_start_eV": {"r²SCAN": 2.41, "HSE06": 2.41, "DD-PBE0": 2.39, "HISS": 2.34, "HSE06, relaxed": 2.42}, "barrier_eV": {"r²SCAN": 2.59, "HSE06": 2.6, "DD-PBE0": 2.59, "HISS": 2.55, "HSE06, relaxed": 2.61}, "barrier's_range_across_methods": {"eV": 0.06, "percent_of_their_mean": 2}, "zero-point_change_eV": 0.04, "rates": {"100 °C": {"prefactor_THz": 1.5, "log10_of_the_rate_per_second": {"r²SCAN": -22.8, "HSE06": -23.0, "DD-PBE0": -22.8, "HISS": -22.2, "HSE06, relaxed": -23.1}, "range_in_decades": 0.8, "H's_rate_over_D's": 1.3}, "250 °C": {"prefactor_THz": 2.0, "log10_of_the_rate_per_second": {"r²SCAN": -12.7, "HSE06": -12.8, "DD-PBE0": -12.6, "HISS": -12.2, "HSE06, relaxed": -12.8}, "range_in_decades": 0.6, "H's_rate_over_D's": 1.3}, "400 °C": {"prefactor_THz": 2.4, "log10_of_the_rate_per_second": {"r²SCAN": -7.0, "HSE06": -7.1, "DD-PBE0": -7.0, "HISS": -6.7, "HSE06, relaxed": -7.2}, "range_in_decades": 0.5, "H's_rate_over_D's": 1.2}}}]}], "note_on_the_runs": "A run of rough relaxations has up to four, with the time of all and the steps of the longest.", "run_times": ["rough r²SCAN relaxations of a search, in our DFT code, 14 runs (156 atoms): 266 to 941 s each on 8 vCPUs (AMD EPYC, Intel Xeon).", "rough r²SCAN bands, with their saddles and descents, in our DFT code, 24 runs (156 atoms): 119 to 1,241 s each on 8 vCPUs (AMD EPYC).", "r²SCAN saddle search and single point, in our DFT code, 3 runs (156 atoms): 238 to 297 s each on 8 vCPUs (AMD EPYC, Intel Xeon).", "single points in HSE06, DD-PBE0, HISS, with the search for lower states, in our DFT code, 6 runs (156 atoms): 35 to 49 s each on one H200.", "HSE06 saddle search and single point, in our DFT code, 3 runs (156 atoms): 27 to 33 s each on one H200.", "r²SCAN relaxation and single point, in our DFT code, 3 runs (156 atoms): 214 to 297 s each on 8 vCPUs (AMD EPYC).", "HSE06 relaxation and single point, in our DFT code, 3 runs (156 atoms): 24 to 35 s each on one H200.", "the whole cell's rough r²SCAN force constants, by finite differences, in our DFT code, 4 runs (156 atoms): 155 to 167 s each on one H200."]}